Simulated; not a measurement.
{"formula": "NaGdBr4", "space_group": "P-1", "property": "magnetic ground state among collinear orders", "method": {"name": "r²SCAN+rVV10", "program": "dft", "known_error": "On compounds whose moments are Gd's in our tests, it told rightly whether a magnet has a net moment or is an antiferromagnet in 74 of 88, and gave a net moment to 14 of the 68 antiferromagnets. Its competing phases and elements may have used any of our builds. Put on one zero, their energies agreed within 0.13 meV per atom in nine of ten, but about one magnetic run in fifty ended in another state."}, "notes": ["The moments are spins alone, and a site's is that within a sphere whose radius is about 0.4 of its atom's shortest bond.", "The gap of a halide in r²SCAN+rVV10 is typically 25 to 35% too narrow, by our tests."], "caution": "Some of these results are doubtful; see the notes after them.", "structure": {"cell": {"a": 6.85, "b": 7.073, "c": 7.354, "alpha": 89.92, "beta": 88.19, "gamma": 80.24}, "sites": [["Na", "2i", 0.2228, 0.1822, 0.0507], ["Gd", "2i", 0.2097, 0.6985, 0.4416], ["Br", "2i", 0.06, 0.5015, 0.7533], ["Br", "2i", 0.0936, 0.0009, 0.7142], ["Br", "2i", 0.3984, 0.776, 0.1194], ["Br", "2i", 0.4238, 0.3004, 0.3857]], "relaxed_in": "r²SCAN+rVV10", "starting_structure": "a guess, made by putting other elements into another crystal's structure, and relaxing or resizing it with learned potentials"}, "values": {"magnetic_order": "ferromagnetic", "kind_of_order_is_decided_in_this_method": false, "net_moment_μB_per_formula_unit": 7.0, "magnetisation_T": 0.46, "site_moments_μB": {"Gd": 6.97}, "list_of_orders": [{"order": "spins opposed in all of the Gd–Gd pairs at 4.41 Å, none at 4.57 Å and none at 7.35 Å", "energy_meV_per_magnetic_atom": -0.3}, {"order": "spins opposed in all of the Gd–Gd pairs at 4.41 Å, none at 4.57 Å and all at 7.35 Å", "energy_meV_per_magnetic_atom": -0.3}, {"order": "spins opposed in all of the Gd–Gd pairs at 4.41 Å, all at 4.57 Å and all at 7.35 Å", "energy_meV_per_magnetic_atom": -0.3}, {"order": "spins opposed in all of the Gd–Gd pairs at 4.41 Å, all at 4.57 Å and none at 7.35 Å", "energy_meV_per_magnetic_atom": -0.3}, {"order": "parallel spins", "energy_meV_per_magnetic_atom": 0}]}, "ground_state": {"method": "r²SCAN+rVV10", "program": "dft", "energy_above_hull_meV_per_atom": 19}, "notes_on_the_results": {"notes": ["By their coarse meshes of k-points, the list's energies can be several meV off.", "The lowest orders that were compared lie within 1 meV per magnetic atom of each other, so in this method the crystal would order only below about 10 K, if at all, unless other pairs of spins couple more strongly.", "The magnetic order is undecided, since the lowest states are too close to rank with confidence. One of them has opposed spins and no net moment, and the values are for another.", "No state is clearly lower than this one, of those found from 16 collinear starts. The list's distances and energies, per Gd, are from rougher runs with fewer k-points, on the structure relaxed from parallel spins. With the full k-points, and relaxed only where that promised a gain, the best other state lies 0.3 meV per Gd lower. That is so slight that parallel spins are shown by convention. The list leaves out further states, from 0.0 up."]}}